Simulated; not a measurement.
{"property": "local vibrational modes of a defect", "host": "zinc-blende AlAs", "formula": "AlAs", "defect": "Be on a site of Al paired with Si on a site of Al", "symbol": "Be_Al–Si_Al", "charge": "0", "space_group_of_the_host": "F-43m", "series": ["Local modes of Be on a site of Al paired with another defect, in zinc-blende AlAs", "Local modes of Be_Al–Si_Al in zinc-blende AlAs, by charge", "Local modes of Be_Al–Si_Al(0) across hosts"], "method": "Every value is calculated by DFT, and not measured, in the plane-wave PAW program VASP 6.6.1, and is in the meta-GGA r²SCAN unless it's under another method's name. The cell has 64 sites, on the lattice of r²SCAN in our DFT code, with a shifted 2×2×2 k-mesh, a cutoff of 500 eV and the PAW files Al, As_GW, Be and Si. Each run began with a rough one in PBEsol. The form and spin that it starts from were the lowest at this charge in HSE06, in a search of many sites, shapes and spins in our DFT code, on an earlier build, in which this charge is stable for some Fermi levels. That leaves out states whose carrier spreads into the host's bands. Such a search misses a lower form in about 4% of cases. r²SCAN relaxed that start, and moved each light atom (Be#1 and Si#2) by ±0.02 Å along three axes. The other force constants began as the perfect supercell's in r²SCAN, with guessed springs for new bonds. Those that a local mode needs were then calculated, by further moves along it, until at least 95% of it lay along calculated moves. That analysis is by our own code. To compare methods, r²SCAN, the screened hybrid HSE06 and the GGAs PBEsol and RPBE were each set to relax the defect in a cell of 64 sites with one k-point, and to move it there along the highest of those modes, up to three (only the highest of a degenerate set), allowing for a small change in their shape. All keep that one lattice. Each method's own would change its values. There is no dispersion term, spin–orbit coupling, temperature or zero-point expansion of the lattice.", "lab_check": "For modes of heavier atoms, r²SCAN passed a check against 45 measured lines in semiconductors, with none in an oxide. It found no mode for one. Its harmonic values of the rest were 2.0% off on average and 9% at worst, and its changes between defects in one host were 8% off, with the right sign in 269 of the 270 that were over 3%. HSE06 was about 2% off, and PBEsol and RPBE 3 to 4% too low. Over both H and heavier atoms, 45 isotope shifts were 4.6% off. Most of the measured lines were read in abstracts, reviews and tables, and no mode in a gap of the host's bands was among them.", "known_error": "No larger cell was tried in this host. In silicon, a cell of this size with this k-mesh mostly gave wavenumbers up to 3% lower than one of 216 sites, and another structure for H beside Pt or Ag. Harder PAW files at 950 eV changed 115 defects' modes by 0.5% on average and 7% at most. Moving every atom changed three defects' by at most 0.2%. A mode near a band's edge can count as local in one cell and not in another, and one can be missed if it's weakly localised, above all in a gap, or if it lies mostly on a displaced neighbour. Under 1,000 cm⁻¹ HSE06's values, which come from its forces, are now and then rough. ", "definitions": "A local mode here lies outside the perfect crystal's phonon bands (over 1% above their top, or in a gap and 2.5% clear of them), and has at least 30% of its kinetic energy on the light atoms and their neighbours. The defect's other atoms may have modes of their own, which are given apart, and only where they were calculated and lie over 2% above the bands. The point group is that of the atoms within about 3 Å of the defect, to 0.05 Å. Modes that it makes degenerate are given as one, at their mean, since the cell's shape and its k-points can split them, and can lower the point group too. Wavenumbers are harmonic unless they're called anharmonic, and are for each element's commonest isotope. Whether a mode shows in infrared absorption or Raman scattering isn't calculated. A light atom's force constants and own wavenumbers are with every other atom held, along its three principal axes, and aren't lines of a spectrum. Its quartiles are those of the wavenumbers among which its kinetic energy along that axis is shared once all atoms move. Inside the host's bands these are rough, since they rest mostly on the perfect crystal's force constants, and are no sharp lines. A small v is a vacancy.", "structure_in_r²SCAN": {"shape": "One Be lies on a 4-fold site of Al, with 4 As at 2.30 to 2.36 Å. One Si lies on a 4-fold site of Al, with 4 As at 2.39 to 2.41 Å. Those two atoms are 3.96 Å apart.", "point_group": "Cs", "atoms_Å": {"Be#1": "0.000 0.000 0.000", "Si#2": "-0.055 2.803 -2.803", "As#3": "1.300 1.328 1.347", "As#4": "1.301 -1.347 -1.328", "As#5": "-1.369 -1.326 1.326", "As#6": "-1.341 1.374 -1.375", "As#7": "1.348 1.449 -4.211", "As#8": "1.348 4.211 -1.449", "As#9": "-1.417 4.210 -4.210"}, "largest_force_left_eV/Å": 0.01}, "electrons_in_r²SCAN": {"net_spin_μB": 0, "least_gap_within_one_spin_at_the_k_point_eV": 2.21, "energies_of_other_net_spins_above_it_unrelaxed_with_64_sites_and_one_k_point_eV": {"2 μB": 2.17}}, "top_of_the_host's_phonon_bands_in_r²SCAN": "404 cm⁻¹, from the force constants of a perfect cell of 216 sites. Those lack the long-range field of the longest longitudinal optical waves, which may lie higher, or in a gap. Without that field a gap among the optical bands can also close, and a mode in it then isn't listed.", "local_modes": [{"r²SCAN_wavenumber_cm⁻¹": 473, "degeneracy": 1, "lies": "17% above the host's phonon bands", "shares_of_its_kinetic_energy": {"Be#1": 0.9, "As#3": 0.02, "As#4": 0.02}, "moves_for_a_longest_of_1": {"Be#1": "0.00 -0.71 -0.71", "As#3": "0.02 0.03 0.04", "As#4": "-0.02 0.04 0.03"}, "changes_of_bonds_with_those_moves": {"Be#1–As#3": 0.88, "Be#1–As#4": -0.88}, "direction_of_Be#1's_move": "0° from a ⟨110⟩ direction", "by_method_with_64_sites_and_one_k_point_cm⁻¹": {"r²SCAN": 486, "HSE06": 493, "PBEsol": 486, "RPBE": 492}, "methods'_range_as_%_of_their_mean": 1.4}, {"r²SCAN_wavenumber_cm⁻¹": 460, "degeneracy": 1, "lies": "14% above the host's phonon bands", "shares_of_its_kinetic_energy": {"Be#1": 0.87}, "moves_for_a_longest_of_1": {"Be#1": "0.95 0.22 -0.22", "Si#2": "0.07 -0.01 0.01"}, "changes_of_bonds_with_those_moves": {"Be#1–As#3": -0.57, "Be#1–As#4": -0.57, "Be#1–As#5": 0.86, "Be#1–As#6": 0.31}, "direction_of_Be#1's_move": "18° from a ⟨100⟩ direction", "by_method_with_64_sites_and_one_k_point_cm⁻¹": {"r²SCAN": 465, "HSE06": 464, "PBEsol": 474, "RPBE": 484}, "methods'_range_as_%_of_their_mean": 4.3}, {"r²SCAN_wavenumber_cm⁻¹": 427, "degeneracy": 1, "lies": "6% above the host's phonon bands, but so near them that the longest longitudinal optical waves, which the cell lacks, may reach it", "shares_of_its_kinetic_energy": {"Be#1": 0.72, "Si#2": 0.06}, "moves_for_a_longest_of_1": {"Be#1": "0.29 -0.68 0.68", "Si#2": "0.11 0.08 -0.08"}, "changes_of_bonds_with_those_moves": {"Be#1–As#3": -0.18, "Be#1–As#4": -0.18, "Be#1–As#5": -0.64, "Be#1–As#6": 1.0, "Si#2–As#6": 0.15}, "direction_of_Be#1's_move": "17° from a ⟨110⟩ direction", "isotopes_in_r²SCAN": [{"change": "³⁰Si in place of ²⁸Si at Si#2", "wavenumber_cm⁻¹": 427, "shift_cm⁻¹": -0.7}], "by_method_with_64_sites_and_one_k_point_cm⁻¹": {"r²SCAN": 420, "HSE06": 426, "PBEsol": 421, "RPBE": 432}, "methods'_range_as_%_of_their_mean": 2.9}], "light_atoms_in_r²SCAN": [{"atom": "Be#1", "neighbours_Å": {"As#3": 2.296, "As#4": 2.296, "As#5": 2.322, "As#6": 2.362}, "principal_axes": [{"axis": "0.00 0.71 0.71", "force_constant_eV/Å²": 6.87, "own_wavenumber_cm⁻¹": 455, "quartiles_cm⁻¹": [470, 470, 470]}, {"axis": "0.94 0.23 -0.24", "force_constant_eV/Å²": 6.47, "own_wavenumber_cm⁻¹": 442, "quartiles_cm⁻¹": [460, 460, 460]}, {"axis": "-0.33 0.67 -0.67", "force_constant_eV/Å²": 5.38, "own_wavenumber_cm⁻¹": 403, "quartiles_cm⁻¹": [380, 430, 430]}]}, {"atom": "Si#2", "neighbours_Å": {"As#6": 2.395, "As#7": 2.405, "As#8": 2.405, "As#9": 2.411}, "principal_axes": [{"axis": "0.39 0.65 -0.65", "force_constant_eV/Å²": 12.3, "own_wavenumber_cm⁻¹": 345, "quartiles_cm⁻¹": [340, 370, 370]}, {"axis": "0.01 -0.71 -0.71", "force_constant_eV/Å²": 11.8, "own_wavenumber_cm⁻¹": 339, "quartiles_cm⁻¹": [340, 360, 370]}, {"axis": "0.92 -0.27 0.28", "force_constant_eV/Å²": 11.6, "own_wavenumber_cm⁻¹": 336, "quartiles_cm⁻¹": [340, 350, 370]}]}], "bonds_by_method_with_64_sites_and_one_k_point_Å": {"mean from Be#1 to As#3, As#4, As#5 and As#6": {"r²SCAN": 2.318, "HSE06": 2.312, "PBEsol": 2.295, "RPBE": 2.295}, "mean from Si#2 to As#6, As#7, As#8 and As#9": {"r²SCAN": 2.405, "HSE06": 2.401, "PBEsol": 2.406, "RPBE": 2.41}}, "host_crystal": {"primitive_cell_Å": ["2.8394 -2.8394 0.0000", "-2.8394 0.0000 -2.8393", "2.8394 2.8394 0.0000"], "supercell_matrices": {"64 sites": [[-2, -4, -2], [-2, 0, 2], [-2, 0, -2]]}}, "run_times": ["r²SCAN relaxation, force constants and local modes, in VASP, in the small cell, on a 2×2×2 k-mesh (64 atoms): 1,147 s on 32 vCPUs (Intel Xeon).", "r²SCAN relaxation and displacements, in VASP, in the small cell (64 atoms): 575 s on 16 vCPUs (Intel Xeon).", "HSE06 relaxation and displacements, in VASP, in the small cell (64 atoms): 638 s on 32 vCPUs (AMD EPYC).", "PBEsol relaxation and displacements, in VASP, in the small cell (64 atoms): 136 s on 16 vCPUs (AMD EPYC).", "RPBE relaxation and displacements, in VASP, in the small cell (64 atoms): 188 s on 16 vCPUs (AMD EPYC).", "r²SCAN single point at another spin, in VASP, in the small cell (64 atoms): 91 s on 16 vCPUs (Intel Xeon)."]}